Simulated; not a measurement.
{"formula": "Y3Cu4Si4", "space_group": "Immm", "property": "Bader charges", "method": {"name": "r²SCAN, with Bader's analysis of the density", "program": "our DFT code", "known_error": "In our tests on over 100 crystals, our DFT code's and VASP's mean charges of an element differed by 0.01 e in the median, and by about 0.3 e at most, in perchlorates, where our DFT code's match a calculation with all the electrons."}, "notes": ["Sites are numbered by element in the order of the structure's list, and are given only where an element's atoms differ by 0.05 e or more.", "A Bader charge is not an oxidation state: in a salt it's usually smaller, and in an alloy it also counts how the atoms share the space.", "Our own script averages the atoms' charges, and gives any maximum of the density on a bond between two like atoms of a non-metal or metalloid to those atoms.", "Electrons between the atoms, as in an electride, count as an atom's unless the density has a maximum there.", "The remaining notes are on the crystal's structure and ground state.", "A crystal with this formula and space group has been made, but this one began from another, predicted structure, and needn't have the same arrangement of atoms."], "values": {"mean_charges_e": {"Y": 1.73, "Cu": -0.6, "Si": -0.7}, "charges_of_unlike_sites_e": {"Cu1": -0.36, "Cu2": -0.84, "Si1": -0.83, "Si2": -0.57}, "mean_basin_volumes_Å3": {"Y": 15.2, "Cu": 16.2, "Si": 19.8}}, "structure": {"cell": {"a": 4.014, "b": 4, "c": 23.655}, "sites": [["Y", "2a", 0, 0, 0], ["Y", "4j", 0.5, 0, 0.1494], ["Cu", "4i", 0, 0, 0.2503], ["Cu", "4j", 0.5, 0, 0.4037], ["Si", "4i", 0, 0, 0.4498], ["Si", "4j", 0.5, 0, 0.3063]], "relaxed_in": "r²SCAN", "starting_structure": "a guess, made by putting other elements into a known structure and scaling its cell"}, "ground_state": {"method": "r²SCAN", "program": "our DFT code", "energy_above_hull_meV_per_atom": 0, "magnetic_order": "none"}, "run_times": {"this_property": ["Our DFT code, r²SCAN single point with Bader charges (11 atoms, 560 k-points): 20 s on 16 vCPUs (Intel Xeon)."]}}